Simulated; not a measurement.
{"series": "Adsorption of HfCp(NMe2)3 on the hydroxylated (100) faces of Si and Ge", "what_changes": "the share of Ge", "about": "These values are gathered from the members' own records, and the series may have further members that aren't given here. A pair of members is compared in the methods that have both. The methods disagree on it if two put it in opposite orders, each by more than any stated margin, and it's otherwise too close to tell if one is within that margin. Signs are counted likewise. A percentage is null where the mean size is within the margin. Agreement between methods doesn't show that they're right.", "quantities": [{"quantity": "adsorption energy, in eV", "methods_and_checks": ["Plane-wave PAW DFT, with one adsorbate in a periodic slab's cell. A learned potential proposed the poses, r²SCAN+rVV10 relaxed the best, and the other functionals took its lowest structure, which they relaxed again on metals and left as it was elsewhere, so another form may be lower in them. Each value is for the lowest structure found in which the adsorbate stays whole, counted from the clean slab and the free adsorbate, and is negative for binding. A member that reacted in every start, or in effect in its lowest structure, is missing. Reactions weren't searched for and no barrier was calculated, so a member with no remark on a lower product may be only metastable too. Members can also differ in their cell, as each one's coverage shows, and unlike surfaces in their slab's thickness and in how fully they're ended."], "members": [{"member": "Si(100)-(2×1), with one OH and one H on each dimer, and every OH on the same side of the row", "note": "0.8 per nm²; hydrogen-bonded; counted from a metastable form of the clean slab; its class is unchecked against measurements", "r²SCAN+rVV10": -1.0, "rev-vdW-DF2": -0.88, "RPBE-D3": -0.89, "HSE06-D3": -1.04, "ωB97M-V": -1.06}, {"member": "Si₀.₅Ge₀.₅(100), with OH on each dimer's Si and H on its Ge, on alternate sides of the row", "note": "0.8 per nm²; Hf partly bonded to the surface's H at 2.76 Å, hydrogen-bonded; its class is unchecked against measurements", "r²SCAN+rVV10": -1.05, "rev-vdW-DF2": -0.95, "RPBE-D3": -0.95, "HSE06-D3": -1.11, "ωB97M-V": -1.07}, {"member": "Ge(100)-(2×1), with one OH and one H on each dimer, and every OH on the same side of the row", "note": "0.8 per nm²; Hf bonded to the surface's O at 2.20 Å, with 1 Hf–N bond much stretched; the search also met a lower product of a reaction, at -2.31 eV in r²SCAN+rVV10; its class is unchecked against measurements; its own record has a doubt", "r²SCAN+rVV10": -1.04, "rev-vdW-DF2": -0.82, "RPBE-D3": -0.65, "HSE06-D3": -1.08, "ωB97M-V": -1.15}], "agreement": {"margin": 0.05, "all methods": {"on_each_member's_sign": {"agree": 3, "disagree": 0}, "on_each_pair's_order": {"agree": 0, "disagree": 2, "too_close_to_tell": 1}}, "rev-vdW-DF2 against r²SCAN+rVV10": {"on_each_member's_sign": {"agree": 3, "disagree": 0}, "on_each_pair's_order": {"agree": 0, "disagree": 0, "too_close_to_tell": 3}, "mean_difference": 0.147, "mean_absolute_difference_as_percent_of_the_mean_size": 14.2, "mean_absolute_difference_in_changes_between_members_as_percent_of_their_mean_size": null}, "RPBE-D3 against r²SCAN+rVV10": {"on_each_member's_sign": {"agree": 3, "disagree": 0}, "on_each_pair's_order": {"agree": 0, "disagree": 0, "too_close_to_tell": 3}, "mean_difference": 0.2, "mean_absolute_difference_as_percent_of_the_mean_size": 19.4, "mean_absolute_difference_in_changes_between_members_as_percent_of_their_mean_size": null}, "HSE06-D3 against r²SCAN+rVV10": {"on_each_member's_sign": {"agree": 3, "disagree": 0}, "on_each_pair's_order": {"agree": 0, "disagree": 0, "too_close_to_tell": 3}, "mean_difference": -0.0467, "mean_absolute_difference_as_percent_of_the_mean_size": 4.5, "mean_absolute_difference_in_changes_between_members_as_percent_of_their_mean_size": null}, "ωB97M-V against r²SCAN+rVV10": {"on_each_member's_sign": {"agree": 3, "disagree": 0}, "on_each_pair's_order": {"agree": 0, "disagree": 0, "too_close_to_tell": 3}, "mean_difference": -0.0633, "mean_absolute_difference_as_percent_of_the_mean_size": 6.1, "mean_absolute_difference_in_changes_between_members_as_percent_of_their_mean_size": null}}}]}